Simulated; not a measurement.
{"material": "R-3m Ca₂AsI(10-11) on I-42d ZnSnP₂(110)", "family": "junctions of semiconductors and insulators", "design": {"substrate": "ZnSnP2", "film": "Ca2AsI", "fit": 1}, "method": "One abrupt interface between two stoichiometric slabs in vacuum, at 0 K, with the film strained to the substrate. Indices are on the axes of each space group's standard setting. Each crystal was relaxed beforehand in r²SCAN+rVV10 in VASP. The learned potential PET-MAD ranked its faces and endings, and with D3 chose the arrangement, and but for magnetic metals and some other magnets set the film's thinning and inner displacements and each slab's far face, which DFT holds as they are. r²SCAN+rVV10 in our DFT code (PAW, 480 eV, dipole correction) relaxed up to 6 Å on each side of the interface, and the same atoms of each slab alone, for up to three pairs of endings. The values are those of the pair with the highest work of separation less the cost of its two cuts, which is the potential's less what the bare slabs gain in DFT. Band edges are those of the unstrained bulk crystals in HSE06, plus any spin–orbit shift from r²SCAN in VASP, lined up by the atoms' potentials in each slab's middle, and followed to the interface along any field there.", "check_against_measurements": {"summary": "The valence offsets were compared with published measurements on 103 pairs, whatever face was measured, and the conduction offsets on 40, many of them derived from measured gaps. They were 0.91 and 0.93 eV off (root mean square). Half of the valence offsets were within 0.38 eV, but 19 missed by over 1 eV, and the worst by 3.9 eV. Sorted afterwards, those with a face that is said to be made neutral by a partly filled plane, or with a warning of a field, did no better than predicting no change, and those with a gap of over 6 eV were about 1.2 eV off. The work and the dipole are unchecked. About a fifth of the library was added after this comparison: most of its magnets, ordered alloys and semimetals, every crystal of over 24 atoms, and those with Pr, Nd or a noble gas.", "properties": {"valence offset": {"bar": "missed, with a mean error in a change of 0.92 eV, against a bar of 0.35 and 1.76 for predicting no change", "least_change_taken_as_resolved": "0.95 eV"}, "conduction offset": {"bar": "missed, with a mean error in a change of 0.70 eV, against a bar of 0.35 and 1.42 for predicting no change", "least_change_taken_as_resolved": "0.95 eV"}}}, "known_limit": "Our DFT code often warns that a k-mesh, which is shifted off Γ, lacks the crystal's symmetry. For 107 bulk crystals with that warning, the HSE06 gaps were within 0.1 eV of VASP's. Its effect on the slabs is untested.", "warnings": ["Nothing tests how far the two crystals would react in time, or whether this interface could be grown. Other faces, endings or oxygen contents can give very different values."], "caution": "Some of these results are doubtful; see the notes after them.", "substrate": {"formula": "ZnSnP2", "space_group": "I-42d", "lattice_lengths_A": [5.631, 5.631, 11.285], "face": "(110)", "cells_in_the_ending": 1, "outer_planes_before_relaxing": "ZnSnP₂, ZnSnP₂ at 2.1 Å", "on_the_relaxed_bare_face": "each element's outermost atom lies at a depth of 0.0 Å for P, 0.6 Å for Sn and 0.7 Å for Zn", "hse06_gap_eV": 1.72, "r2scan_rvv10_gap_without_spin_orbit_coupling_eV": 1.29, "spin_orbit_coupling_included": true, "bare_ionisation_energy_eV": 5.61, "bare_electron_affinity_eV": 3.9}, "film": {"formula": "Ca2AsI", "space_group": "R-3m", "lattice_lengths_A": [4.372, 4.372, 22.211], "face": "(10-11)", "cells_in_the_ending": 2, "outer_planes_before_relaxing": "I, Ca₂ at 0.9 Å, As₂ at 1.9 Å, Ca₂ at 2.9 Å", "on_the_relaxed_bare_face": "each element's outermost atom lies at a depth of 0.0 Å for I, 1.0 Å for Ca and 1.7 Å for As", "note": "The lattice lengths are the unstrained crystal's, and the bare levels the strained film's.", "hse06_gap_eV": 2.1, "r2scan_rvv10_gap_without_spin_orbit_coupling_eV": 1.8, "spin_orbit_coupling_included": true, "bare_ionisation_energy_eV": 4.4, "bare_electron_affinity_eV": 2.29}, "fit": "4 cells of Ca₂AsI(10-11) on 3 of ZnSnP₂(110), with [01-1-1] along [1-10], in 134.8 Å² and 224 atoms; the film is strained by +4.3% and −1.7% in the plane and −0.6% along its normal", "values": {"valence_offset_eV": -0.16, "conduction_offset_eV": 0.23, "work_of_separation_J_per_m2": 0.66, "shortest_distance_across_A": 2.34, "interface_dipole_eV": -1.37, "alignment": "straddling (type I), with the lower conduction edge in ZnSnP₂ and the higher valence edge in ZnSnP₂"}, "standard_errors": {}, "definitions": {"valence_offset_eV": "The film's valence edge less the substrate's.", "conduction_offset_eV": "The film's conduction edge less the substrate's.", "work_of_separation_J_per_m2": "The energy to part the interface into two relaxed slabs, with the film still strained.", "shortest_distance_across_A": "The shortest distance between an atom of the substrate and one of the film.", "interface_dipole_eV": "How far joining raises the film's levels against the substrate's, from where a common vacuum level puts them."}, "search": ["the learned potential PET-MAD, with D3's dispersion, relaxed 32 placings, and has a work of separation of 0.69 J/m² for this one", "ZnSnP₂ ends, before relaxing and in one cell of its face, in ZnSnP₂, ZnSnP₂ at 2.1 Å", "Ca₂AsI(10-11) is made neutral by a partly filled outer plane, and ends, before relaxing and in 2 cells of its face, in I, Ca₂ at 0.9 Å, As₂ at 1.9 Å, Ca₂ at 2.9 Å"], "other_endings": [], "bonding": "shortest distance across 2.34 Å (As–P, the film's atom first); contacts within 1.17 times their covalent radii and 0.7 Å of both atoms' shortest: As–P 0.7 per nm² at 2.34 Å, Ca–P 4.5 per nm² at 2.71–3.06 Å, As–Sn 0.7 per nm² at 2.72 Å, As–Zn 0.7 per nm² at 2.73 Å, I–Zn 0.7 per nm² at 2.86 Å, I–Sn 0.7 per nm² at 2.89 Å, Ca–Zn 2.2 per nm² at 3.02–3.35 Å, Ca–Sn 0.7 per nm² at 3.03 Å", "structure": {"cell_A": [[4.591, 6.506, 0.0], [-16.126, 6.506, 0.0], [0.0, 0.0, 56.0]], "symbols": "P Zn Sn P P Zn Sn P P Zn Sn P P Zn Sn P P Zn Sn P P Zn Sn P P Zn Sn P P Zn Sn P P Zn Sn P P Zn Sn P P Zn Sn P P Zn Sn P P Zn Sn P P Zn Sn P P Zn Sn P P Zn Sn P P Zn Sn P P Zn Sn P P Zn Sn P P Zn Sn P P Zn Sn P P Zn Sn P P Zn Sn P P Zn Sn P P Zn Sn P P Zn Sn P P Zn Sn P P Zn Sn P P Zn Sn P P Zn Sn P P Zn Sn P P Zn Sn P P Zn Sn P P Zn Sn P P Zn Sn P P Zn Sn P I Ca Ca As As Ca Ca I I Ca Ca As As Ca Ca I I Ca Ca As As Ca Ca I I Ca Ca As As Ca Ca I I Ca Ca As As Ca Ca I I Ca Ca As As Ca Ca I I Ca Ca As As Ca Ca I I Ca Ca As As Ca Ca I I Ca Ca As As Ca Ca I I Ca Ca As As Ca Ca I", "substrate_atoms": 144, "positions_from_the_learned_potential_A": [[-3.33, 7.29, 7.26], [-10.05, 9.59, 7.86], [-5.51, 6.22, 7.82], [-7.99, 10.4, 7.2], [-9.29, 3.98, 9.35], [-6.98, 9.8, 9.3], [-9.19, 6.5, 9.41], [-6.86, 7.43, 9.52], [-8.02, 10.63, 11.31], [-5.76, 6.5, 11.44], [-10.38, 9.75, 11.43], [-3.5, 7.24, 11.51], [-6.97, 7.25, 13.32], [-9.22, 6.51, 13.41], [-6.93, 9.76, 13.41], [-9.17, 4.14, 13.5], [-3.42, 7.39, 15.31], [-10.38, 9.76, 15.4], [-5.77, 6.51, 15.4], [-8.13, 10.5, 15.49], [-9.27, 4.0, 17.3], [-6.93, 9.76, 17.39], [-9.22, 6.51, 17.39], [-6.87, 7.39, 17.48], [-8.03, 10.64, 19.29], [-5.77, 6.51, 19.38], [-10.38, 9.76, 19.38], [-3.52, 7.25, 19.47], [-6.97, 7.25, 21.29], [-9.22, 6.51, 21.37], [-6.93, 9.76, 21.37], [-9.17, 4.14, 21.46], [-3.42, 7.39, 23.28], [-10.38, 9.76, 23.36], [-5.77, 6.51, 23.36], [-8.13, 10.5, 23.45], [-9.29, 4.02, 25.2], [-6.95, 9.77, 25.33], [-9.26, 6.53, 25.42], [-6.9, 7.4, 25.43], [-8.1, 10.72, 27.21], [-5.81, 6.53, 27.34], [-10.42, 9.78, 27.48], [-3.55, 7.25, 27.25], [-6.67, 7.13, 29.42], [-8.9, 6.58, 29.38], [-6.67, 9.48, 28.82], [-9.12, 4.22, 28.99], [-10.24, 7.29, 7.26], [-0.83, 3.08, 7.86], [-12.41, 6.22, 7.82], [1.23, 3.89, 7.2], [-11.6, 10.49, 9.35], [2.24, 3.29, 9.3], [-16.1, 6.5, 9.41], [-13.77, 7.43, 9.52], [1.2, 4.12, 11.31], [-12.66, 6.5, 11.44], [-1.16, 3.24, 11.43], [-10.41, 7.24, 11.51], [-13.88, 7.25, 13.32], [0.0, 0.0, 13.41], [2.3, 3.25, 13.41], [-11.48, 10.64, 13.5], [-10.32, 7.39, 15.31], [-1.16, 3.25, 15.4], [-12.67, 6.51, 15.4], [1.09, 4.0, 15.49], [-11.58, 10.5, 17.3], [2.3, 3.25, 17.39], [0.0, 0.0, 17.39], [-13.78, 7.39, 17.48], [1.19, 4.14, 19.29], [-12.67, 6.51, 19.38], [-1.16, 3.25, 19.38], [-10.42, 7.25, 19.47], [-13.88, 7.25, 21.29], [0.0, 0.0, 21.37], [2.3, 3.25, 21.37], [-11.48, 10.64, 21.46], [-10.32, 7.39, 23.28], [-1.16, 3.25, 23.36], [-12.67, 6.51, 23.36], [1.09, 4.0, 23.45], [-11.6, 10.48, 25.33], [2.25, 3.26, 25.39], [-11.52, 13.0, 25.34], [-13.76, 7.39, 25.48], [1.19, 4.09, 27.33], [-12.71, 6.6, 27.48], [-1.17, 3.29, 27.45], [-10.42, 7.28, 27.62], [-13.77, 7.26, 29.51], [-11.11, 12.81, 28.93], [1.78, 3.19, 29.72], [-11.79, 10.63, 29.67], [-1.02, 0.79, 7.26], [-3.14, 9.59, 7.86], [1.4, 6.22, 7.82], [-5.67, 3.89, 7.2], [-2.38, 3.98, 9.35], [-4.67, 3.29, 9.3], [-2.28, 6.5, 9.41], [0.04, 7.43, 9.52], [-5.71, 4.12, 11.31], [1.15, 6.5, 11.44], [-3.48, 9.75, 11.43], [-1.19, 0.73, 11.51], [-0.06, 7.25, 13.32], [-2.31, 6.51, 13.41], [-4.61, 3.25, 13.41], [-2.26, 4.14, 13.5], [-1.1, 0.88, 15.31], [-8.06, 3.25, 15.4], [1.14, 6.51, 15.4], [-5.81, 4.0, 15.49], [-2.36, 4.0, 17.3], [-4.61, 3.25, 17.39], [-2.31, 6.51, 17.39], [0.04, 7.39, 17.48], [-5.71, 4.14, 19.29], [1.14, 6.51, 19.38], [-8.06, 3.25, 19.38], [-1.2, 0.74, 19.47], [-0.06, 7.25, 21.29], [-2.31, 6.51, 21.37], [-4.61, 3.25, 21.37], [-2.26, 4.14, 21.46], [-1.1, 0.88, 23.28], [-8.06, 3.25, 23.36], [1.14, 6.51, 23.36], [-5.81, 4.0, 23.45], [-2.31, 3.96, 25.28], [-4.56, 3.28, 25.35], [-2.28, 6.46, 25.28], [0.04, 7.42, 25.38], [-5.61, 4.19, 27.26], [1.05, 6.46, 27.24], [-7.89, 3.23, 27.14], [-1.21, 0.72, 27.45], [-0.13, 7.31, 29.13], [-2.23, 6.33, 28.91], [-4.62, 3.32, 29.44], [-2.22, 4.09, 29.62], [-11.02, 8.02, 48.8], [-14.06, 8.09, 47.75], [-11.42, 5.06, 47.77], [-0.62, 2.33, 47.09], [-9.46, 11.95, 46.96], [-9.2, 9.23, 46.16], [4.05, 6.12, 46.03], [-12.7, 9.4, 45.13], [-9.73, 6.1, 45.17], [0.02, 2.92, 44.29], [-13.24, 6.14, 44.25], [-8.47, 9.94, 43.32], [-15.95, 6.68, 43.32], [-11.18, 10.48, 42.33], [2.06, 7.22, 42.33], [1.49, 4.04, 41.46], [-11.75, 7.29, 41.46], [-7.71, 10.61, 40.59], [-15.19, 7.36, 40.59], [-10.42, 11.15, 39.61], [-1.77, 1.39, 39.61], [2.99, 5.18, 38.62], [-10.25, 8.44, 38.62], [-10.82, 5.25, 37.75], [-13.7, 8.51, 37.75], [-9.66, 11.82, 36.88], [-1.01, 2.07, 36.88], [3.82, 5.82, 35.92], [-9.58, 9.07, 35.89], [-9.41, 6.32, 34.92], [-12.35, 9.66, 34.87], [-12.86, 6.53, 34.18], [0.5, 3.22, 34.15], [0.05, 0.11, 33.23], [-8.91, 9.57, 33.17], [2.0, 7.22, 32.54], [-11.38, 10.44, 31.99], [-11.53, 7.64, 31.17], [2.22, 6.17, 30.05], [-7.25, 10.98, 31.2], [-0.66, 8.02, 48.8], [-3.7, 8.09, 47.75], [-1.06, 5.06, 47.77], [-6.39, 8.84, 47.09], [-3.69, 5.45, 46.96], [-3.43, 2.72, 46.16], [-6.31, 6.12, 46.03], [-6.93, 2.9, 45.13], [0.63, 6.1, 45.17], [-5.75, 9.42, 44.29], [-2.89, 6.14, 44.25], [-2.7, 3.43, 43.32], [-5.59, 6.68, 43.32], [-5.42, 3.97, 42.33], [-8.3, 7.22, 42.33], [-8.86, 4.04, 41.46], [-1.39, 7.29, 41.46], [-1.94, 4.11, 40.59], [-4.83, 7.36, 40.59], [-4.66, 4.64, 39.61], [-7.54, 7.9, 39.61], [-7.37, 5.18, 38.62], [-4.48, 1.93, 38.62], [-0.46, 5.25, 37.75], [-3.34, 8.51, 37.75], [-3.9, 5.32, 36.88], [-6.78, 8.57, 36.88], [-6.61, 5.88, 35.73], [-3.69, 2.66, 35.9], [1.11, 6.37, 35.05], [-6.34, 3.16, 34.92], [-2.13, 6.42, 34.42], [-5.15, 9.56, 34.3], [-6.1, 6.66, 32.68], [-2.73, 3.43, 33.11], [-8.94, 6.9, 32.1], [-5.48, 3.88, 31.96], [-0.69, 7.45, 31.82], [-8.44, 4.07, 31.62], [-3.64, 7.51, 31.08]], "relaxed_positions_A": [[-3.33, 7.29, 7.26], [-10.05, 9.59, 7.86], [-5.51, 6.22, 7.82], [-7.99, 10.4, 7.2], [-9.29, 3.98, 9.35], [-6.98, 9.8, 9.3], [-9.19, 6.5, 9.41], [-6.86, 7.43, 9.52], [-8.02, 10.63, 11.31], [-5.76, 6.5, 11.44], [-10.38, 9.75, 11.43], [-3.5, 7.24, 11.51], [-6.97, 7.25, 13.32], [-9.22, 6.51, 13.41], [-6.93, 9.76, 13.41], [-9.17, 4.14, 13.5], [-3.42, 7.39, 15.31], [-10.38, 9.76, 15.4], [-5.77, 6.51, 15.4], [-8.13, 10.5, 15.49], [-9.27, 4.0, 17.3], [-6.93, 9.76, 17.39], [-9.22, 6.51, 17.39], [-6.87, 7.39, 17.48], [-8.03, 10.64, 19.29], [-5.77, 6.51, 19.38], [-10.38, 9.76, 19.38], [-3.52, 7.25, 19.47], [-6.97, 7.25, 21.29], [-9.22, 6.51, 21.37], [-6.93, 9.76, 21.37], [-9.17, 4.14, 21.46], [-3.42, 7.39, 23.28], [-10.38, 9.76, 23.36], [-5.77, 6.51, 23.36], [-8.13, 10.5, 23.45], [-9.28, 4.01, 25.21], [-6.95, 9.77, 25.34], [-9.26, 6.52, 25.42], [-6.91, 7.41, 25.43], [-8.11, 10.7, 27.21], [-5.82, 6.54, 27.33], [-10.43, 9.76, 27.49], [-3.56, 7.25, 27.26], [-6.69, 7.12, 29.42], [-8.91, 6.58, 29.38], [-6.66, 9.46, 28.8], [-9.11, 4.21, 29.01], [-10.24, 7.29, 7.26], [-0.83, 3.08, 7.86], [-12.41, 6.22, 7.82], [1.23, 3.89, 7.2], [-11.6, 10.49, 9.35], [2.24, 3.29, 9.3], [-16.1, 6.5, 9.41], [-13.77, 7.43, 9.52], [1.2, 4.12, 11.31], [-12.66, 6.5, 11.44], [-1.16, 3.24, 11.43], [-10.41, 7.24, 11.51], [-13.88, 7.25, 13.32], [0.0, 0.0, 13.41], [2.3, 3.25, 13.41], [-11.48, 10.64, 13.5], [-10.32, 7.39, 15.31], [-1.16, 3.25, 15.4], [-12.67, 6.51, 15.4], [1.09, 4.0, 15.49], [-11.58, 10.5, 17.3], [2.3, 3.25, 17.39], [0.0, 0.0, 17.39], [-13.78, 7.39, 17.48], [1.19, 4.14, 19.29], [-12.67, 6.51, 19.38], [-1.16, 3.25, 19.38], [-10.42, 7.25, 19.47], [-13.88, 7.25, 21.29], [0.0, 0.0, 21.37], [2.3, 3.25, 21.37], [-11.48, 10.64, 21.46], [-10.32, 7.39, 23.28], [-1.16, 3.25, 23.36], [-12.67, 6.51, 23.36], [1.09, 4.0, 23.45], [-11.6, 10.48, 25.34], [2.25, 3.26, 25.39], [-11.52, 12.99, 25.34], [-13.76, 7.39, 25.49], [1.21, 4.11, 27.32], [-12.73, 6.59, 27.51], [-1.16, 3.31, 27.45], [-10.44, 7.26, 27.63], [-13.79, 7.23, 29.57], [-11.13, 12.83, 28.9], [1.79, 3.16, 29.72], [-11.78, 10.64, 29.66], [-1.02, 0.79, 7.26], [-3.14, 9.59, 7.86], [1.4, 6.22, 7.82], [-5.67, 3.89, 7.2], [-2.38, 3.98, 9.35], [-4.67, 3.29, 9.3], [-2.28, 6.5, 9.41], [0.04, 7.43, 9.52], [-5.71, 4.12, 11.31], [1.15, 6.5, 11.44], [-3.48, 9.75, 11.43], [-1.19, 0.73, 11.51], [-0.06, 7.25, 13.32], [-2.31, 6.51, 13.41], [-4.61, 3.25, 13.41], [-2.26, 4.14, 13.5], [-1.1, 0.88, 15.31], [-8.06, 3.25, 15.4], [1.14, 6.51, 15.4], [-5.81, 4.0, 15.49], [-2.36, 4.0, 17.3], [-4.61, 3.25, 17.39], [-2.31, 6.51, 17.39], [0.04, 7.39, 17.48], [-5.71, 4.14, 19.29], [1.14, 6.51, 19.38], [-8.06, 3.25, 19.38], [-1.2, 0.74, 19.47], [-0.06, 7.25, 21.29], [-2.31, 6.51, 21.37], [-4.61, 3.25, 21.37], [-2.26, 4.14, 21.46], [-1.1, 0.88, 23.28], [-8.06, 3.25, 23.36], [1.14, 6.51, 23.36], [-5.81, 4.0, 23.45], [-2.31, 3.95, 25.29], [-4.56, 3.29, 25.35], [-2.28, 6.46, 25.29], [0.03, 7.43, 25.38], [-5.58, 4.2, 27.26], [1.05, 6.48, 27.24], [-7.87, 3.24, 27.15], [-1.23, 0.74, 27.44], [-0.12, 7.31, 29.14], [-2.22, 6.34, 28.9], [-4.62, 3.32, 29.46], [-2.2, 4.1, 29.62], [-11.01, 8.02, 48.82], [-14.06, 8.09, 47.77], [-11.41, 5.05, 47.78], [-0.62, 2.32, 47.11], [-9.46, 11.95, 46.98], [-9.2, 9.22, 46.17], [4.05, 6.12, 46.04], [-12.7, 9.4, 45.15], [-9.73, 6.1, 45.18], [0.02, 2.91, 44.31], [-13.24, 6.14, 44.26], [-8.47, 9.93, 43.33], [-15.94, 6.68, 43.33], [-11.18, 10.47, 42.35], [2.06, 7.22, 42.35], [1.5, 4.03, 41.48], [-11.74, 7.29, 41.48], [-7.71, 10.61, 40.61], [-15.18, 7.35, 40.61], [-10.42, 11.14, 39.62], [-1.77, 1.38, 39.62], [2.99, 5.18, 38.64], [-10.25, 8.43, 38.64], [-10.81, 5.25, 37.77], [-13.7, 8.5, 37.77], [-9.66, 11.82, 36.9], [-1.01, 2.06, 36.9], [3.83, 5.82, 35.93], [-9.58, 9.07, 35.89], [-9.39, 6.32, 34.93], [-12.33, 9.65, 34.9], [-12.84, 6.54, 34.18], [0.54, 3.22, 34.15], [0.07, 0.12, 33.24], [-8.88, 9.56, 33.19], [2.04, 7.24, 32.53], [-11.37, 10.43, 31.95], [-11.53, 7.61, 31.2], [2.22, 6.14, 30.06], [-7.25, 10.97, 31.18], [-0.66, 8.02, 48.82], [-3.7, 8.09, 47.77], [-1.06, 5.05, 47.78], [-6.39, 8.83, 47.11], [-3.69, 5.44, 46.98], [-3.43, 2.72, 46.17], [-6.31, 6.12, 46.04], [-6.93, 2.89, 45.15], [0.63, 6.1, 45.18], [-5.75, 9.42, 44.31], [-2.88, 6.14, 44.26], [-2.7, 3.42, 43.33], [-5.58, 6.68, 43.33], [-5.41, 3.96, 42.35], [-8.3, 7.22, 42.35], [-8.86, 4.03, 41.48], [-1.39, 7.29, 41.48], [-1.94, 4.1, 40.61], [-4.82, 7.35, 40.61], [-4.65, 4.64, 39.62], [-7.54, 7.89, 39.62], [-7.37, 5.18, 38.64], [-4.48, 1.92, 38.64], [-0.45, 5.25, 37.77], [-3.34, 8.5, 37.77], [-3.89, 5.31, 36.9], [-6.78, 8.57, 36.9], [-6.6, 5.88, 35.74], [-3.69, 2.65, 35.91], [1.14, 6.38, 35.05], [-6.33, 3.16, 34.93], [-2.11, 6.41, 34.43], [-5.17, 9.57, 34.32], [-6.09, 6.64, 32.72], [-2.73, 3.43, 33.16], [-8.92, 6.9, 32.09], [-5.48, 3.87, 31.97], [-0.67, 7.44, 31.83], [-8.45, 4.06, 31.63], [-3.63, 7.5, 31.1]], "largest_force_eV_per_A": 0.025}, "notes_on_the_results": {"warnings": ["Ca₂AsI's bare levels, and so the dipole, are those of its partly filled plane, and may be far from a real surface's. So may the line-up, where the crystals hardly bond.", "The joined cell has rearranged, moving an atom of I in Ca₂AsI by 3.8 Å, and another search could end elsewhere.", "The crystals have begun to react or mix, and the values include that. These atoms have lost at least half of their shortest bonds to their own crystal, and are bonded to the other: 1 Ca of Ca₂AsI (from As to P)."]}, "run_times": ["structure search with the learned potential PET-MAD and D3 (224 atoms): 497 s on 16 vCPUs (Intel Xeon).", "r²SCAN+rVV10 potentials and edges of a bulk crystal in our DFT code, 2 runs (4 to 8 atoms): 7 to 8 s each on 16 vCPUs (AMD EPYC).", "HSE06 band edges of a bulk crystal in our DFT code, 2 runs (4 to 8 atoms): 9 s each on 16 vCPUs (AMD EPYC).", "r²SCAN+rVV10 relaxation of a slab in our DFT code, 3 runs (80 to 224 atoms): 130 to 698 s each on 16 vCPUs (AMD EPYC, Intel Xeon).", "r²SCAN+rVV10 single point of a slab in our DFT code (224 atoms): 254 s on 60 vCPUs (Intel Xeon).", "r²SCAN+rVV10 single point of a slab in our DFT code, 2 runs (80 to 144 atoms): 90 to 164 s each on 16 vCPUs (Intel Xeon)."]}